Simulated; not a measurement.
{"formula": "LaIr6Ge4", "space_group": "P-6m2", "property": "Bader charges", "method": {"name": "r²SCAN, with Bader's analysis of the density", "program": "our DFT code", "known_error": "In our tests on over 100 crystals, our DFT code's and VASP's mean charges of an element differed by 0.01 e in the median, and by about 0.3 e at most, in perchlorates, where our DFT code's match a calculation with all the electrons."}, "notes": ["Sites are numbered by element in the order of the structure's list, and are given only where an element's atoms differ by 0.05 e or more.", "A Bader charge is not an oxidation state: in a salt it's usually smaller, and in an alloy it also counts how the atoms share the space.", "Our own script averages the atoms' charges, and gives any maximum of the density on a bond between two like atoms of a non-metal or metalloid to those atoms.", "Electrons between the atoms, as in an electride, count as an atom's unless the density has a maximum there.", "The values leave out spin–orbit coupling."], "values": {"mean_charges_e": {"La": 1.63, "Ir": -0.6, "Ge": 0.5}, "charges_of_unlike_sites_e": {"Ir1": -0.53, "Ir2": -0.67, "Ge1": 0.73, "Ge2": 0.42}, "mean_basin_volumes_Å3": {"La": 19.0, "Ir": 18.1, "Ge": 12.1}}, "structure": {"cell": {"a": 7.181, "c": 3.939}, "sites": [["La", "1a", 0, 0, 0], ["Ir", "3j", 0.5333, 0.4667, 0], ["Ir", "3k", 0.2009, 0.7991, 0.5], ["Ge", "1c", "1/3", "2/3", 0], ["Ge", "3k", 0.8033, 0.1967, 0.5]], "relaxed_in": "r²SCAN", "starting_structure": "a guess, made by putting other elements into another crystal's structure, and relaxing or resizing it with learned potentials"}, "ground_state": {"method": "r²SCAN", "program": "our DFT code", "energy_above_hull_meV_per_atom": 0, "magnetic_order": "none"}, "run_times": {"this_property": ["Our DFT code, r²SCAN single point with Bader charges (11 atoms, 637 k-points): 58 s on 4 vCPUs (AMD EPYC)."]}}